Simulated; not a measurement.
{"reaction": "Pt(CH3)3Cp + HI → Pt(CH3)3I + CpH", "what": "Protolysis in the gas: the I of HI takes the place of Cp on Pt, and that leaves with its H.", "abbreviations": {"CpH": "cyclopentadiene, C5H6", "Cp": "cyclopentadienyl, C5H5"}, "about": "One reaction of two uncharged molecules in the gas. The first is a precursor for atomic layer or chemical vapour deposition, a fragment of one or the product of its earlier exchanges, and the other a co-reactant, etchant, by-product or radical that it may meet. Such reactions run where doses overlap, and are only analogues of those on a surface. The reaction was listed by rule, so the same pair may react faster in another way, and its molecules may never have been made. Each is taken as a monomer, though some, such as BH3 and many of Al's, dimerise. Formulas show which atoms are joined, and no multiple bonds.", "method": {"program": "PySCF 2.15.1, in Gaussian basis sets with density fitting. Elements beyond Kr have scalar-relativistic core potentials, and lighter ones no relativity.", "search": "The learned potential OrbMol-v2 searched each molecule's shapes, conformers and spins. It sought the path from random guesses with the bonds half made, and by drawing the free molecules together, and followed each saddle down on both sides. Isomers of one complex are taken to interconvert freely.", "structures": "The lowest few forms of each molecule and the lowest path's saddles were relaxed in ωB97X-D3(BJ), in def2-TZVP with def2-SVP on C and H. So were that path's intermediates, and the reactants' complex and the deepest one where the potential binds them by over 34 kJ/mol, in one whole spin. That functional also gave the harmonic vibrations (by finite differences), the dipoles, the Mayer bond orders and the Hirshfeld charges, whose free atoms are spherical, spin-restricted Hartree–Fock ones.", "energies": "Single points on those structures in def2-TZVPD, with no counterpoise correction. ωB97M-V is the main method, and each molecule has the spin that is lowest in it. Open shells are unrestricted, and so is a singlet saddle, pair's complex or molecule with a partly filled d shell, where ωB97X-D3(BJ) finds that lower. Those states were tested for stability only in that functional, from which the others start. The d⁰ molecules of Cr, Ru and Os were tested too, unless a doubt says otherwise, but are taken as open shells only where all four functionals prefer that by 8 kJ/mol or more, since exact exchange favours it. Other singlet molecules are restricted and untested. r²SCAN has no exact exchange, and usually puts barriers too low. Spin–orbit coupling is left out, but for the levels of free O, OH and halogen atoms, which are from separate first-order PBE0 runs in our DFT code.", "thermal_terms": "Ideal gases at 1 bar, of rigid rotors with unscaled harmonic vibrations, each in one conformer. The entropy of modes under about 100 cm⁻¹ is damped by Grimme's formula. All the methods share these terms.", "rates": "Transition-state theory from the free reactants over each saddle, with Eckart's tunnelling. That is in series with their meeting, as hard spheres 5 Å across, and with the products' parting, by detailed balance with such a meeting (or for a single product, with its falling apart at kT/h). They're forward rates, in the limit of high pressure, with any complex in a steady state. An error of 10 kJ/mol changes one eightfold at 300 °C. The shared entropies' error can be tenfold too, and isn't in the spread."}, "known_errors": ["Against measurements on small molecules, ωB97M-V missed three of our five marks. Its reaction enthalpies are off by 7 kJ/mol on average (8%) in 27 cases with no transition metal, which passed, and by 20 (24%) in 14 with one, which missed. Its 16 rates of abstraction are off threefold on average, which passed. Its 12 other rates are off twentyfold, and their changes between like cases by 106%, which missed. The worst are its only two of transition metals: Ti(NMe2)4 with NH3 is ten million times too slow, for no known reason, and Fe(CO)4 with H2, which changes spin, 20,000 times too fast. Its 20 activation energies are off by 7 kJ/mol (42%), which missed. In that order CCSD(T), which lacks that Ti case, is off by 6%, 16%, elevenfold, eightfold and 21%. Four more cases have no calculated rate. Nearly all the rates are of silanes and germanes, and none is of Mo, W, Ru, Rh or Ir, nor of an exchange between centres, a silylation, an addition to an oxo or a transfer of O.", "In 47 random cases with a rate, most of them small, a separate search from other random starts gave one over ten times higher in 1 (2%), by 300,000 times, and over ten times lower in 2.", "DFT refines only the potential's lowest saddle for a stage, unless that fails. "], "molecules": {"Pt(CH3)3Cp": {"spin": "singlet", "reacting_bonds": ["Pt–C 2.32 Å, order 0.29; summed over that group's 5 donor atoms, 1.37"], "charges_e": ["Pt +0.49"], "dipole_D": 1.34, "symmetry_number": 1}, "HI": {"spin": "singlet", "reacting_bonds": ["H–I 1.61 Å, order 0.99"], "dipole_D": 0.51, "symmetry_number": 1}, "Pt(CH3)3I": {"spin": "singlet", "reacting_bonds": ["Pt–I 2.60 Å, order 0.80"], "charges_e": ["Pt +0.46"], "dipole_D": 4.54, "symmetry_number": 1}, "CpH": {"spin": "singlet", "reacting_bonds": ["H–C 1.11 Å, order 0.92"], "dipole_D": 0.49, "symmetry_number": 2}}, "reaction_enthalpy_at_298_K_kJ_mol": {"ωB97M-V": 16.9, "PW6B95-D3(BJ)": 9.3, "PBE0-D3(BJ)": 5.1, "r²SCAN-D4": 0.9, "range": "16.0 kJ/mol, 199% of their mean size", "signs": "too near zero to tell"}, "of_which_zero_point_kJ_mol": 9.6, "reaction_entropy_at_298_K_J_mol_K": 35.6, "ωB97M-V_reaction_free_energy_at_1_bar_kJ_mol": {"100 °C": 3.7, "200 °C": 0.5, "300 °C": -2.5, "400 °C": -5.3}, "paths": [{"whole_spin": "singlet", "tries": 176, "path": "The lowest found. A lower one may exist.", "stages": [{"imaginary_mode_cm-1": "394i", "enthalpy_over_the_free_reactants_at_298_K_kJ_mol": {"ωB97M-V": 79.3, "PW6B95-D3(BJ)": 65.8, "PBE0-D3(BJ)": 52.7, "r²SCAN-D4": 44.2, "range": "35.1 kJ/mol, 58% of their mean size", "signs": "agree"}, "of_which_zero_point_kJ_mol": 3.3, "entropy_at_298_K_J_mol_K": -160.8, "parting": ["Pt–C 2.39 Å, order 0.23; summed over that group's 5 donor atoms, 1.08", "H–I 2.12 Å, order 0.48"], "forming": ["Pt–I 4.00 Å, order 0.06", "H–C 1.28 Å, order 0.50"], "charge_on_the_first_reactants_atoms_e": 0.45, "structure_Å": "Pt 0.00 0.00 0.00; C 0.66 0.99 1.64; H 1.71 1.30 1.54; H 0.56 0.32 2.51; H 0.03 1.88 1.77; C 0.96 1.42 -1.08; H 1.98 1.61 -0.74; H 0.98 1.03 -2.11; H 0.37 2.36 -1.03; C 1.77 -1.00 0.05; H 1.74 -1.72 0.88; H 2.63 -0.33 0.18; H 1.83 -1.51 -0.92; C -1.54 -1.86 0.02; H -1.17 -2.88 0.13; C -1.91 -1.00 1.04; H -1.88 -1.22 2.11; C -2.33 0.27 0.45; H -2.68 1.15 1.00; C -2.22 0.17 -0.93; H -2.46 0.94 -1.66; C -1.71 -1.17 -1.28; H -2.19 -1.72 -2.11; I 0.63 -1.50 -3.65; H -0.64 -1.15 -2.00"}], "lowest_complexes_found": [{"what": "the products' complex", "enthalpy_over_the_free_reactants_at_298_K_kJ_mol": {"ωB97M-V": -52.0, "PW6B95-D3(BJ)": -51.7, "PBE0-D3(BJ)": -59.3, "r²SCAN-D4": -61.5, "range": "9.8 kJ/mol, 17% of their mean size", "signs": "agree"}, "entropy_at_298_K_J_mol_K": -151.7, "parting": ["Pt–C 2.52 Å, order 0.24; summed over that group's 5 donor atoms, 0.46", "H–I 5.35 Å, order 0.00"], "forming": ["Pt–I 2.66 Å, order 0.71", "H–C 1.10 Å, order 0.92"], "other_bonds_between_the_two": ["C–I 4.68 Å, order 0.13"], "charge_on_the_first_reactants_atoms_e": 0.3}]}], "rates": {"°C": [100, 200, 300, 400], "log10_rate_constant_cm3_per_molecule_and_s": {"ωB97M-V": [-25.9, -23.4, -21.8, -20.6], "PW6B95-D3(BJ)": [-24.0, -21.9, -20.5, -19.6], "PBE0-D3(BJ)": [-22.2, -20.5, -19.4, -18.5], "r²SCAN-D4": [-21.0, -19.5, -18.6, -17.9], "range": [4.9, 3.9, 3.2, 2.7]}, "ωB97M-V_log10_chance_per_collision": [-16.3, -13.8, -12.2, -11.1], "ωB97M-V_limited_at_300_°C_by": "a saddle", "ωB97M-V_tunnelling_factor_at_the_highest_saddle": [1.1, 1.1, 1.0, 1.0]}, "run_times": ["search over shapes, conformers and spins, with the learned potential OrbMol-v2, 4 runs (2 to 23 atoms): 7 to 211 s each on 4 vCPUs (AMD EPYC, Intel Xeon).", "ωB97X-D3(BJ) relaxations and vibrations, and single points in four functionals, in PySCF, 2 runs (14 to 23 atoms): 759 to 1,538 s each on 8 vCPUs (AMD EPYC, Intel Xeon).", "ωB97X-D3(BJ) relaxations and vibrations, and single points in four functionals, in PySCF, 2 runs (2 to 11 atoms): 11 to 154 s each on 4 vCPUs (AMD EPYC).", "search for a reaction's path, with the learned potential OrbMol-v2, 2 runs (25 atoms): 1,287 to 1,705 s each on 16 vCPUs (AMD EPYC).", "ωB97X-D3(BJ) saddle search and vibrations, and single points in four functionals, in PySCF (25 atoms): 2,147 s on 8 vCPUs (AMD EPYC).", "ωB97X-D3(BJ) relaxation of a complex, its vibrations, and single points in four functionals, in PySCF (25 atoms): 3,287 s on 8 vCPUs (AMD EPYC)."]}